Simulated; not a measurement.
{"reaction": "Ru(C2H5)Cp(CO)2 + SiH(CH3)3 → RuHCp(CO)2 + Si(CH2CH3)(CH3)3", "what": "Exchange of ligands in the gas: C2H5 on Ru changes places with H on the Si of SiH(CH3)3.", "abbreviations": {"Cp": "cyclopentadienyl, C5H5"}, "about": "One reaction of two uncharged molecules in the gas. The first is a precursor for atomic layer or chemical vapour deposition, a fragment of one or the product of its earlier exchanges, and the other a co-reactant, etchant, by-product or radical that it may meet. Such reactions run where doses overlap, and are only analogues of those on a surface. The reaction was listed by rule, so the same pair may react faster in another way, and its molecules may never have been made. Each is taken as a monomer, though some, such as BH3 and many of Al's, dimerise. Formulas show which atoms are joined, and no multiple bonds.", "method": {"program": "PySCF 2.15.1, in Gaussian basis sets with density fitting. Elements beyond Kr have scalar-relativistic core potentials, and lighter ones no relativity.", "search": "The learned potential OrbMol-v2 searched each molecule's shapes, conformers and spins. It sought the path from random guesses with the bonds half made, and by drawing the free molecules together, and followed each saddle down on both sides. Isomers of one complex are taken to interconvert freely.", "structures": "The lowest few forms of each molecule and the lowest path's saddles were relaxed in ωB97X-D3(BJ), in def2-TZVP with def2-SVP on C and H. So were that path's intermediates, and the reactants' complex and the deepest one where the potential binds them by over 34 kJ/mol, in one whole spin. That functional also gave the harmonic vibrations (by finite differences), the dipoles, the Mayer bond orders and the Hirshfeld charges, whose free atoms are spherical, spin-restricted Hartree–Fock ones.", "energies": "Single points on those structures in def2-TZVPD, with no counterpoise correction. ωB97M-V is the main method, and each molecule has the spin that is lowest in it. Open shells are unrestricted, and so is a singlet saddle, pair's complex or molecule with a partly filled d shell, where ωB97X-D3(BJ) finds that lower. Those states were tested for stability only in that functional, from which the others start. The d⁰ molecules of Cr, Ru and Os were tested too, unless a doubt says otherwise, but are taken as open shells only where all four functionals prefer that by 8 kJ/mol or more, since exact exchange favours it. Other singlet molecules are restricted and untested. r²SCAN has no exact exchange, and usually puts barriers too low. Spin–orbit coupling is left out, but for the levels of free O, OH and halogen atoms, which are from separate first-order PBE0 runs in our DFT code.", "thermal_terms": "Ideal gases at 1 bar, of rigid rotors with unscaled harmonic vibrations, each in one conformer. The entropy of modes under about 100 cm⁻¹ is damped by Grimme's formula. All the methods share these terms.", "rates": "Transition-state theory from the free reactants over each saddle, with Eckart's tunnelling. That is in series with their meeting, as hard spheres 5 Å across, and with the products' parting, by detailed balance with such a meeting (or for a single product, with its falling apart at kT/h). They're forward rates, in the limit of high pressure, with any complex in a steady state. An error of 10 kJ/mol changes one eightfold at 300 °C. The shared entropies' error can be tenfold too, and isn't in the spread."}, "known_errors": ["Against measurements on small molecules, ωB97M-V missed three of our five marks. Its reaction enthalpies are off by 7 kJ/mol on average (8%) in 27 cases with no transition metal, which passed, and by 20 (24%) in 14 with one, which missed. Its 16 rates of abstraction are off threefold on average, which passed. Its 12 other rates are off twentyfold, and their changes between like cases by 106%, which missed. The worst are its only two of transition metals: Ti(NMe2)4 with NH3 is ten million times too slow, for no known reason, and Fe(CO)4 with H2, which changes spin, 20,000 times too fast. Its 20 activation energies are off by 7 kJ/mol (42%), which missed. In that order CCSD(T), which lacks that Ti case, is off by 6%, 16%, elevenfold, eightfold and 21%. Four more cases have no calculated rate. Nearly all the rates are of silanes and germanes, and none is of Mo, W, Ru, Rh or Ir, nor of an exchange between centres, a silylation, an addition to an oxo or a transfer of O.", "In 47 random cases with a rate, most of them small, a separate search from other random starts gave one over ten times higher in 1 (2%), by 300,000 times, and over ten times lower in 2.", "DFT refines only the potential's lowest saddle for a stage, unless that fails. "], "molecules": {"Ru(C2H5)Cp(CO)2": {"spin": "singlet", "reacting_bonds": ["Ru–C 2.13 Å, order 0.91"], "charges_e": ["Ru +0.33"], "dipole_D": 2.94, "symmetry_number": 1}, "SiH(CH3)3": {"spin": "singlet", "reacting_bonds": ["Si–H 1.49 Å, order 0.94"], "charges_e": ["Si +0.36"], "dipole_D": 0.64, "symmetry_number": 3}, "RuHCp(CO)2": {"spin": "singlet", "reacting_bonds": ["Ru–H 1.58 Å, order 0.82"], "charges_e": ["Ru +0.26"], "dipole_D": 3.16, "symmetry_number": 1}, "Si(CH2CH3)(CH3)3": {"spin": "singlet", "reacting_bonds": ["Si–C 1.88 Å, order 1.07"], "charges_e": ["Si +0.38"], "dipole_D": 0.05, "symmetry_number": 1}}, "reaction_enthalpy_at_298_K_kJ_mol": {"ωB97M-V": -69.6, "PW6B95-D3(BJ)": -63.8, "PBE0-D3(BJ)": -68.6, "r²SCAN-D4": -64.5, "range": "5.8 kJ/mol, 9% of their mean size", "signs": "agree"}, "of_which_zero_point_kJ_mol": -1.2, "reaction_entropy_at_298_K_J_mol_K": 12.0, "ωB97M-V_reaction_free_energy_at_1_bar_kJ_mol": {"100 °C": -74.1, "200 °C": -75.2, "300 °C": -76.4, "400 °C": -77.6}, "paths": [{"whole_spin": "singlet", "tries": 176, "path": "The lowest found. A lower one may exist.", "stages": [{"saddle_between": "the reactants' complex and the products' complex, by descents on the potential, whose saddle is like this one", "imaginary_mode_cm-1": "106i", "enthalpy_over_the_free_reactants_at_298_K_kJ_mol": {"ωB97M-V": 185.0, "PW6B95-D3(BJ)": 184.3, "PBE0-D3(BJ)": 177.3, "r²SCAN-D4": 175.5, "range": "9.5 kJ/mol, 5% of their mean size", "signs": "agree"}, "of_which_zero_point_kJ_mol": 3.0, "entropy_at_298_K_J_mol_K": -192.0, "parting": ["Ru–C 2.22 Å, order 0.44", "Si–H 2.49 Å, order 0.07"], "forming": ["Ru–H 1.54 Å, order 0.86", "Si–C 2.18 Å, order 0.58"], "other_bonds_between_the_two": ["Ru–Si 2.59 Å, order 0.39"], "charge_on_the_first_reactants_atoms_e": -0.05, "structure_Å": "Ru 0.00 0.00 0.00; C -1.02 1.93 -0.40; H -2.00 2.17 0.03; H -0.35 1.99 0.49; C -0.55 3.04 -1.35; H -0.61 4.02 -0.84; H 0.49 2.89 -1.66; H -1.16 3.11 -2.26; C -1.00 -1.94 3.04; H -0.82 -2.91 3.52; C -0.53 -0.67 3.52; H 0.04 -0.51 4.44; C -0.92 0.31 2.63; H -0.77 1.39 2.76; C -1.60 -0.32 1.49; H -2.50 0.16 1.09; C -1.66 -1.75 1.85; H -2.13 -2.52 1.23; C 1.38 0.41 -1.22; O 2.22 0.64 -1.97; C 1.06 -1.33 0.83; O 1.73 -2.13 1.29; C -0.96 0.42 -3.36; H -1.70 0.39 -4.18; H -0.32 1.29 -3.52; H -0.33 -0.48 -3.44; Si -1.88 0.43 -1.73; H -0.24 -1.24 -0.88; C -2.73 -1.23 -1.50; H -3.47 -1.32 -2.31; H -3.28 -1.29 -0.55; H -2.05 -2.09 -1.55; C -3.41 1.53 -1.92; H -3.21 2.60 -2.11; H -3.99 1.14 -2.76; H -4.04 1.46 -1.02"}]}], "rates": {"°C": [100, 200, 300, 400], "log10_rate_constant_cm3_per_molecule_and_s": {"ωB97M-V": [-42.4, -36.8, -33.1, -30.4], "PW6B95-D3(BJ)": [-42.3, -36.7, -33.0, -30.4], "PBE0-D3(BJ)": [-41.3, -35.9, -32.4, -29.8], "r²SCAN-D4": [-41.1, -35.7, -32.2, -29.7], "range": [1.3, 1.1, 0.9, 0.7]}, "ωB97M-V_log10_chance_per_collision": [-32.8, -27.3, -23.6, -21.0], "ωB97M-V_limited_at_300_°C_by": "a saddle", "ωB97M-V_tunnelling_factor_at_the_highest_saddle": [1.0, 1.0, 1.0, 1.0]}, "doubts": ["Some of these results are doubtful; see the notes after them."], "notes_on_the_results": {"doubts": ["On the potential the singlet saddle's descent towards the reactants stops in a strained form, about 143 kJ/mol over them. The way between the two wasn't sought, so the barrier may be higher."]}, "run_times": ["search over shapes, conformers and spins, with the learned potential OrbMol-v2, 4 runs (14 to 22 atoms): 17 to 219 s each on 4 vCPUs (AMD EPYC, Intel Xeon).", "ωB97X-D3(BJ) relaxations and vibrations, and single points in four functionals, in PySCF, 3 runs (16 to 22 atoms): 478 to 4,046 s each on 8 vCPUs (AMD EPYC).", "ωB97X-D3(BJ) relaxations and vibrations, and single points in four functionals, in PySCF (14 atoms): 213 s on 4 vCPUs (AMD EPYC).", "search for a reaction's path, with the learned potential OrbMol-v2, 2 runs (36 atoms): 1,536 to 2,528 s each on 16 vCPUs (AMD EPYC, Intel Xeon).", "ωB97X-D3(BJ) saddle search and vibrations, and single points in four functionals, in PySCF (36 atoms): 6,365 s on 16 vCPUs (AMD EPYC)."]}